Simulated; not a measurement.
{"title": "Electromigration barriers: the Al vacancy in Zr3Al", "crystal": {"formula": "Zr3Al", "structure": "L12", "space group": "Pm-3m (221)", "r²SCAN conventional cell's edges in Å, and its angles": [4.377, 4.377, 4.377, 90.0, 90.0, 90.0]}, "method": "Plane-wave PAW DFT in our DFT code, in a periodic cell of 108 sites, at the perfect crystal's lattice at 0 K, with no spin–orbit coupling or zero-point energy. The learned potential PET-MAD proposed the starting structures, and gives none of the values. Structures and vibrations are r²SCAN's, without spin, with 0.25 eV of Gaussian smearing and k-points about 0.24 Å⁻¹ apart. Energies are single points on an interpolated mesh that is three times as fine, extrapolated from 0.15 eV of smearing to none, each with a search for lower electronic and magnetic states at 0.34 Å⁻¹. PBEsol and RPBE take those structures, scaled to their own volumes of the crystal. The smooth cutoff's middle is 360 eV in r²SCAN and 360 eV in the others. Each energy is corrected to zero pressure, by r²SCAN's stress and bulk modulus. The vibrations of the saddle of hop 2 were run separately, in 15 minutes on an H100, and aren't among its listed runs.", "lab_check": "This method missed its lab check. The main method differed from the measured values of 12 energies of vacancies' formation and migration by 12% on average; 5 elements' activation energies of self-diffusion by 3% on average; 5 elements' diffusion coefficients at high temperatures by a factor of 6.9 on average (all too low); 7 tracers' activation energies in compounds by 27% on average (5 too high); and 4 tracers' diffusion coefficients in compounds by a factor of 110 on average (all too low). Those are in Al, Co, Cu, Mo, MoSi2, Ni2Si, Ni3Al, NiAl, TiAl and W, and we found no firm value for Ru, Rh or Ir. Only the compounds' tracers were outside our limits. Compounds were taken as exactly stoichiometric, though a slight excess of one element can move their energies by more than these misses.", "our_tests": "In r²SCAN, in five or six crystals of high symmetry, cells of over twice the size moved 24 single defects' formation energies by 2% on average (0.13 eV at most), and 10 vacancies' barriers by 2% (0.08 eV). One of those cells' 9 searches for an interstitial missed its lowest form, by 0.2 eV. Denser k-points moved such energies by under 1% on average, and prefactors by up to threefold. A second search, on another potential, repeated 20 of 20 defects' barriers, and VASP's single points differed on 13 by under 1% on average (0.04 eV at most). A search can still miss a lower form or route. ", "about": "As this defect travels it carries 1 Al atom the other way. A migration barrier is the highest saddle of the lowest route found on which the defect advances without end, over the lowest form that has the same atoms, which needn't lie on that route. How much it carries depends on its number too, so the activation energy adds its formation energy, with atoms taken from or given to the bulk. That is an effective energy at 300 °C, with the chemical potentials that the bulk's single defects set at the exact composition. Rates are from classical harmonic transition-state theory, with the forms in equilibrium with each other, and are poor for barriers under about 0.15 eV. All methods use r²SCAN's vibrations of all the free atoms, in which any mode under 1.0 THz counts as that, but for a saddle's unstable one. Diffusion is that of a walk on the listed hops. A hop with no prefactor of its own takes that of r²SCAN's limiting one, and a form with no vibrations of its own takes the entropy of r²SCAN's lowest. The walk's count of parallel paths can be threefold off. The temperatures stand for a working chip, an accelerated test and the hottest step in making its wiring, at zero pressure. The current's force isn't calculated here. Lengths are in Å, volumes in Å³, charges in e and moments in μB. Bader charges are rough, and are left out where the program found their basins unstable.", "search": {"about": "The potential tried hops of near atoms of either element into an empty site, and of two in a chain where one alone fell back. The defect had to stay within about 5 Å across, with at most three further misplaced atoms or empty sites. It sought no saddle over 7 eV. r²SCAN screened the likely hops by single points, and refined the lowest routes by climbing-image elastic bands.", "on the potential": {"forms": 6, "elastic bands": 19}, "in r²SCAN": {"single points": 11, "relaxations": 5, "elastic bands": 4}}, "effective formation energy of its lowest form, eV": {"r²SCAN": 2.39, "PBEsol": 2.26, "RPBE": 2.15, "spread": "0.25 eV, or 11% of their mean size"}, "supercell": [[13.1323, 0.0, 0.0], [0.0, 13.1323, 0.0], [0.0, 0.0, 13.1323]], "perfect crystal, in r²SCAN": {"Al": {"mean Bader charge": -1.25, "mean Bader volume": 24.4}, "Zr": {"mean Bader charge": 0.42, "mean Bader volume": 19.8}}, "forms, with energies over each method's lowest": [{"form": 1, "energy, eV": {"r²SCAN": 0.0, "PBEsol": 0.0, "RPBE": 0.0}, "in r²SCAN": {"parts": [{"part": "Al vacancy", "neighbours": {"Zr": "12 at 3.13"}, "neighbours in the perfect cell": {"Zr": "12 at 3.10"}, "neighbours' mean Bader charges": {"Zr": 0.34}}], "structure": {"elements, in order": "Al26Zr81", "positions": [[0.0001, -0.0001, 4.3399], [0.0001, 0.0, 8.7923], [0.0001, 4.3399, 0.0], [0.0002, 4.3732, 4.3731], [0.0002, 4.373, 8.7592], [0.0, 8.7924, -0.0001], [0.0, 8.7594, 4.3729], [0.0001, 8.7593, 8.7594], [4.3401, 0.0, -0.0001], [4.3731, 0.0, 4.3728], [4.373, 0.0, 8.7594], [4.3731, 4.3729, 0.0], [4.3745, 4.3749, 4.3747], [4.3746, 4.3747, 8.7576], [4.3731, 8.7594, -0.0001], [4.3747, 8.7577, 4.3747], [4.3748, 8.7576, 8.7576], [8.7926, 0.0001, 0.0002], [8.7593, 0.0, 4.3731], [8.7593, -0.0001, 8.7594], [8.7592, 4.3731, 0.0001], [8.7577, 4.3748, 4.3747], [8.7577, 4.3746, 8.7577], [8.7595, 8.7593, 0.0], [8.7577, 8.7577, 4.3748], [8.7576, 8.7576, 8.7577], [0.0004, 2.2162, 2.2165], [2.2163, 2.2157, 0.0], [2.2164, -0.0003, 2.2162], [0.0004, 2.1778, 6.5663], [2.1877, 2.1879, 4.3786], [2.1781, -0.0005, 6.5661], [-0.0003, 2.2163, 10.9158], [2.1879, 2.1879, 8.7537], [2.2161, 0.0007, 10.9165], [0.0002, 6.5664, 2.1777], [2.1779, 6.5665, 0.0], [2.1877, 4.3786, 2.1879], [0.0002, 6.5663, 6.5664], [2.1888, 6.5663, 4.3769], [2.1889, 4.3775, 6.5662], [-0.0001, 6.5663, 10.9545], [2.1889, 6.5661, 8.7553], [2.1877, 4.3782, 10.9445], [-0.0005, 10.9161, 2.2157], [2.216, 10.9164, -0.0002], [2.1879, 8.7542, 2.1876], [-0.0002, 10.9544, 6.5664], [2.1876, 10.9444, 4.3783], [2.1888, 8.7555, 6.5662], [0.0004, 10.9162, 10.9164], [2.1879, 10.9445, 8.7541], [2.1879, 8.7535, 10.9446], [4.3785, 2.1878, 2.188], [6.5663, 2.1783, 0.0005], [6.5661, -0.0003, 2.1783], [4.3769, 2.1889, 6.5661], [6.5659, 2.1889, 4.3769], [6.5661, -0.0001, 6.566], [4.3789, 2.1879, 10.9446], [6.5661, 2.1886, 8.7549], [6.5662, 0.0003, 10.9545], [4.3771, 6.5662, 2.1888], [6.5662, 6.566, -0.0003], [6.5661, 4.3774, 2.1889], [4.3766, 6.5663, 6.5663], [6.5661, 6.5663, 4.3765], [6.566, 4.3765, 6.5663], [4.377, 6.566, 10.9436], [6.5661, 6.5662, 8.7561], [6.5661, 4.3767, 10.9436], [4.3788, 10.9444, 2.188], [6.566, 10.9543, -0.0001], [6.5662, 8.7553, 2.1887], [4.3771, 10.9436, 6.5663], [6.5663, 10.9434, 4.3771], [6.5661, 8.7558, 6.5663], [4.3785, 10.9444, 10.9445], [6.5663, 10.9437, 8.7554], [6.5663, 8.7552, 10.9437], [8.7536, 2.1879, 2.188], [10.9155, 2.2167, -0.0001], [10.9159, 0.0006, 2.2168], [8.7552, 2.1887, 6.5662], [10.9448, 2.1879, 4.3786], [10.9543, 0.0002, 6.5662], [8.7539, 2.188, 10.9447], [10.9445, 2.1877, 8.7538], [10.916, -0.0005, 10.9159], [8.7553, 6.5663, 2.1889], [10.9544, 6.5659, 0.0], [10.9447, 4.3783, 2.1877], [8.7557, 6.5662, 6.5663], [10.9436, 6.5662, 4.3772], [10.9436, 4.377, 6.5662], [8.7556, 6.5661, 10.9436], [10.9435, 6.5661, 8.7552], [10.9446, 4.3786, 10.9448], [8.7543, 10.9447, 2.188], [10.9166, 10.9165, 0.0001], [10.9444, 8.7534, 2.1878], [8.7555, 10.9433, 6.5662], [10.9446, 10.9444, 4.3785], [10.9435, 8.7549, 6.5662], [8.7536, 10.9448, 10.9447], [10.9443, 10.9446, 8.7537], [10.9443, 8.7542, 10.9444]]}}}, {"form": 2, "energy, eV": {"r²SCAN": 0.72, "PBEsol": 0.82, "RPBE": 0.71}, "in r²SCAN": {"parts": ["Zr vacancy", "Zr on Al's site"], "the parts' distances from each other, from an antisite's lattice site": [3.1]}}, {"form": 3, "energy, eV": {"r²SCAN": 1.35, "PBEsol": 1.39, "RPBE": 1.25}, "in r²SCAN": {"parts": ["Al vacancy", "Al on Zr's site", "Zr on Al's site"], "the parts' distances from each other, from an antisite's lattice site": [3.1, 4.38, 3.1]}}, {"form": 4, "energy, eV": {"r²SCAN": 1.79, "PBEsol": 1.88, "RPBE": 1.7}, "in r²SCAN": {"parts": ["Zr vacancy", "Al on Zr's site", "Zr on Al's site", "Zr on Al's site"], "the parts' distances from each other, from an antisite's lattice site": [3.1, 3.1, 3.1, 3.1, 3.1, 4.38]}}], "hops, with energies likewise": [{"hop": 1, "from form": 2, "to form": 1, "moves": ["Zr goes 2.79 Å along about ⟨011⟩, from Al's site to Zr's site"], "saddle, eV": {"r²SCAN": 1.01, "PBEsol": 1.01, "RPBE": 0.99}}, {"hop": 2, "from form": 3, "to form": 4, "moves": ["Zr goes 2.67 Å along about ⟨10-1⟩, from Zr's site to Al's site"], "saddle, eV": {"r²SCAN": 2.05, "PBEsol": 2.08, "RPBE": 1.94}, "r²SCAN Vineyard prefactor from form 1, THz": 1500.0}, {"hop": 3, "from form": 3, "to form": 2, "moves": ["Al goes 3.15 Å along about ⟨01-1⟩, from Zr's site to Al's site"], "saddle, eV": {"r²SCAN": 2.25, "PBEsol": 2.23, "RPBE": 2.04}, "r²SCAN Vineyard prefactor from form 1, THz": 170.0}], "directions": {"in any direction": {"the hops in one period of r²SCAN's route, each in some orientation and sense": [3, 1, 1, 3, 2, 2], "limiting hop": {"r²SCAN": 3, "PBEsol": 3, "RPBE": 3}, "migration barrier, eV": {"r²SCAN": 2.25, "PBEsol": 2.23, "RPBE": 2.04, "spread": "0.21 eV, or 9% of their mean size"}, "activation energy, with its formation, eV": {"r²SCAN": 4.64, "PBEsol": 4.49, "RPBE": 4.19, "spread": "0.45 eV, or 10% of their mean size"}, "r²SCAN migration volume": 7.9, "rates": {"r²SCAN unstable mode, i THz": 3.9, "r²SCAN Vineyard prefactor from form 1, in the fixed cell, THz": 170.0, "prefactor with thermal expansion, as used, THz": 770.0, "log10 of the passages over one such saddle each way, per second, over the number of defects in the lowest form": {"100 °C": {"r²SCAN": -15.5, "PBEsol": -15.2, "RPBE": -12.7, "spread": 2.8}, "300 °C": {"r²SCAN": -4.9, "PBEsol": -4.7, "RPBE": -3.1, "spread": 1.8}, "400 °C": {"r²SCAN": -1.9, "PBEsol": -1.8, "RPBE": -0.4, "spread": 1.5}}}, "log10 of the defect's own diffusion coefficient at 300 °C, in cm²/s": {"r²SCAN": -19.3, "PBEsol": -19.1, "RPBE": -17.5}, "limiting saddle, in r²SCAN": {"moving atoms": [{"element": "Al", "off the straight line": 0.05, "neighbours": {"Zr": "2 at 2.83, 2 at 2.86, 1 at 3.08, 1 at 3.47", "Al": "1 at 3.40"}, "Bader charge": -0.75, "Bader volume": 26.2}], "structure": {"elements, in order": "Al26Zr81", "positions": [[0.0, 1.1803, 3.1114], [0.0, 0.0015, 8.7223], [0.0, 4.3618, -0.0261], [0.0, 4.3358, 4.3778], [0.0, 4.3812, 8.7348], [0.0, 8.7792, 0.0053], [0.0, 8.7949, 4.3834], [0.0, 8.7641, 8.7489], [4.3995, 0.0058, -0.0239], [4.3975, 0.0005, 4.3961], [4.3692, 0.0043, 8.7471], [4.3578, 4.3866, 0.0042], [4.3831, 4.3972, 4.3691], [4.3687, 4.3854, 8.7524], [4.3734, 8.74, -0.0024], [4.3667, 8.7485, 4.3767], [4.3716, 8.7547, 8.7499], [8.7328, 0.0058, -0.0239], [8.7347, 0.0006, 4.3961], [8.7632, 0.0043, 8.7471], [8.7745, 4.3866, 0.0041], [8.7492, 4.3972, 4.3691], [8.7635, 4.3854, 8.7524], [8.7589, 8.74, -0.0024], [8.7656, 8.7485, 4.3767], [8.7607, 8.7547, 8.7499], [0.0, 0.1079, 0.2235], [2.2208, 2.2098, 0.0399], [2.402, 0.0137, 2.1825], [0.0, 2.1888, 6.5474], [2.3319, 2.2257, 4.3849], [2.2162, 0.0162, 6.5568], [-0.0001, 2.2124, 10.8845], [2.1876, 2.1955, 8.7263], [2.2068, 0.0186, 10.9506], [-0.0001, 6.5783, 2.1987], [2.1676, 6.557, 0.0136], [2.1402, 4.3167, 2.2032], [0.0, 6.5781, 6.5682], [2.1686, 6.5366, 4.3585], [2.1663, 4.3831, 6.5524], [0.0, 6.5795, 10.9187], [2.1856, 6.5657, 8.7477], [2.1817, 4.3882, 10.9358], [0.0, 10.9627, 2.2157], [2.218, 10.9297, -0.0015], [2.1846, 8.7651, 2.1936], [-0.0001, 10.9049, 6.6043], [2.2331, 10.9336, 4.383], [2.1854, 8.7513, 6.5559], [0.0, 10.9405, 10.9318], [2.1909, 10.95, 8.752], [2.1851, 8.7503, 10.9466], [4.4598, 2.2211, 2.1839], [6.5662, 2.2074, -0.0327], [6.5661, -0.0109, 2.1881], [4.3959, 2.2017, 6.5838], [6.5662, 2.1975, 4.3986], [6.5661, -0.0032, 6.5693], [4.3632, 2.2085, 10.9366], [6.5661, 2.1923, 8.7656], [6.5662, 0.0052, 10.9335], [4.3392, 6.5567, 2.1811], [6.5661, 6.5593, -0.0056], [6.5662, 4.4275, 2.1772], [4.3732, 6.5686, 6.5647], [6.5662, 6.5684, 4.3829], [6.5661, 4.3956, 6.575], [4.3713, 6.5622, 10.9456], [6.5662, 6.5679, 8.7543], [6.5662, 4.3855, 10.9432], [4.4171, 10.9087, 2.1869], [6.5662, 10.9262, -0.0115], [6.5662, 8.7146, 2.1901], [4.3719, 10.9374, 6.57], [6.5661, 10.9372, 4.3865], [6.5661, 8.7528, 6.5628], [4.3881, 10.9326, 10.93], [6.5662, 10.9433, 8.7463], [6.5662, 8.7453, 10.9364], [8.6725, 2.2211, 2.1839], [10.9115, 2.2098, 0.04], [10.7304, 0.0136, 2.1826], [8.7364, 2.2017, 6.5838], [10.8003, 2.2258, 4.3849], [10.9162, 0.0163, 6.5568], [8.7692, 2.2084, 10.9366], [10.9447, 2.1955, 8.7263], [10.9255, 0.0186, 10.9506], [8.7931, 6.5568, 2.1811], [10.9648, 6.557, 0.0135], [10.9921, 4.3167, 2.2033], [8.7591, 6.5687, 6.5647], [10.9637, 6.5366, 4.3586], [10.966, 4.383, 6.5524], [8.761, 6.5622, 10.9456], [10.9467, 6.5658, 8.7477], [10.9506, 4.3882, 10.9358], [8.7152, 10.9087, 2.1869], [10.9143, 10.9296, -0.0015], [10.9477, 8.7652, 2.1936], [8.7605, 10.9374, 6.57], [10.8992, 10.9337, 4.383], [10.9469, 8.7513, 6.5559], [8.7442, 10.9327, 10.93], [10.9414, 10.95, 8.7521], [10.9473, 8.7503, 10.9466]]}}}}, "for reference, copper's vacancy, calculated alike": {"migration barrier, eV": {"r²SCAN": 0.81, "PBEsol": 0.82, "RPBE": 0.69}, "activation energy, with its formation, eV": {"r²SCAN": 1.96, "PBEsol": 2.07, "RPBE": 1.68}}, "run_times": ["r²SCAN relaxation of the crystal, and its stresses in each functional, in our DFT code (4 atoms): 29 s on 16 vCPUs (AMD EPYC).", "r²SCAN relaxation in our DFT code, 5 runs (107 to 108 atoms): 23 to 131 s each on 16 vCPUs (AMD EPYC).", "r²SCAN single point, with a search for lower electronic states, in our DFT code (108 atoms): 267 s on 16 vCPUs (AMD EPYC).", "PBEsol single point, with a search for lower electronic states, in our DFT code (108 atoms): 132 s on 16 vCPUs (AMD EPYC).", "RPBE single point, with a search for lower electronic states, in our DFT code (108 atoms): 151 s on 16 vCPUs (AMD EPYC).", "r²SCAN vibrations in our DFT code, 4 runs (107 to 108 atoms): 10 to 415 s each on one H200.", "search for forms and paths on a learned potential (107 atoms): 132 s on 16 vCPUs (Intel Xeon).", "r²SCAN single points on proposed structures in our DFT code, 2 runs (107 atoms): 253 to 308 s each on 16 vCPUs (AMD EPYC).", "r²SCAN climbing-image elastic band in our DFT code, 4 runs (107 atoms): 24 to 31 s each on one H200.", "r²SCAN relaxation in our DFT code (107 atoms): 9 s on one H200.", "r²SCAN single point, with a search for lower electronic states, in our DFT code, 7 runs (107 atoms): 19 to 35 s each on one H200.", "PBEsol single point, with a search for lower electronic states, in our DFT code, 7 runs (107 atoms): 12 to 27 s each on one H200.", "RPBE single point, with a search for lower electronic states, in our DFT code, 7 runs (107 atoms): 13 to 15 s each on one H200."]}